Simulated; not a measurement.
{"formula": "Sc6Zn5Ga", "space_group": "Cmmm", "property": "Bader charges", "method": {"name": "r²SCAN, with Bader's analysis of the density", "program": "our DFT code", "known_error": "In our tests on over 100 crystals, our DFT code's and VASP's mean charges of an element differed by 0.01 e in the median, and by about 0.3 e at most, in perchlorates, where our DFT code's match a calculation with all the electrons."}, "notes": ["Sites are numbered by element in the order of the structure's list, and are given only where an element's atoms differ by 0.05 e or more.", "A Bader charge is not an oxidation state: in a salt it's usually smaller, and in an alloy it also counts how the atoms share the space.", "Our own script averages the atoms' charges, and gives any maximum of the density on a bond between two like atoms of a non-metal or metalloid to those atoms.", "Electrons between the atoms, as in an electride, count as an atom's unless the density has a maximum there."], "structure": {"cell": {"a": 4.713, "b": 14.148, "c": 6.654}, "sites": [["Sc", "4k", 0, 0, 0.2497], ["Sc", "8n", 0, 0.3332, 0.2487], ["Zn", "2b", 0.5, 0, 0], ["Zn", "4i", 0, 0.1662, 0], ["Zn", "4j", 0, 0.1703, 0.5], ["Ga", "2c", 0.5, 0, 0.5]], "relaxed_in": "r²SCAN", "starting_structure": "a guess, made by putting other elements into another crystal's structure, and relaxing or resizing it with learned potentials"}, "values": {"mean_charges_e": {"Sc": 1.44, "Zn": -1.39, "Ga": -1.69}, "charges_of_unlike_sites_e": {"Zn1": -1.36, "Zn2": -1.45, "Zn3": -1.35}, "mean_basin_volumes_Å3": {"Sc": 12.3, "Zn": 24.2, "Ga": 27.1}}, "ground_state": {"method": "r²SCAN", "program": "our DFT code", "energy_above_hull_meV_per_atom": 0, "magnetic_order": "none"}, "run_times": {"this_property": ["Our DFT code, r²SCAN single point with Bader charges (12 atoms, 384 k-points): 51 s on 4 vCPUs (AMD EPYC)."]}}